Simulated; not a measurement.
{"formula": "Ti4GeSb7", "space_group": "Pm", "property": "plasma frequency and Fermi velocity", "method": {"name": "r²SCAN", "program": "The DFT code and BoltzTraP2 26.3.1", "known_error": "In our tests on 28 metals, its plasma frequencies missed the measured ones by 13% in the median and were mostly too high, most of all in the magnets Fe and FeSn, at 1.7 and 2.6 times the measured."}, "notes": ["BoltzTraP2 interpolated the bands from 1600 irreducible k-points. The sums over the Fermi surface are at 300 K, without spin–orbit coupling. The plasma frequency is Drude's, unscreened. All electrons are taken to have one mean free path λ, which isn't calculated. Correlations that make electrons heavier are left out."], "values": {"plasma_frequency_eV": 2.03, "rms_fermi_velocity_1e5_m_per_s": 2.97, "resistivity_times_mean_free_path_1e-16_ohm_m2": 38.4, "lowest_plasma_frequency_eV": 0.84, "highest_plasma_frequency_eV": 2.72, "resistivity_times_mean_free_path_along_best_axis_1e-16_ohm_m2": 22.2, "resistivity_times_mean_free_path_along_worst_axis_1e-16_ohm_m2": 154}, "structure": {"cell": {"a": 7.161, "b": 3.849, "c": 9.22, "beta": 90.55}, "sites": [["Ti", "1a", 0, 0, 0], ["Ti", "1a", 0.4944, 0, 0.1723], ["Ti", "1b", 0.4886, 0.5, 0.6662], ["Ti", "1b", 0.9874, 0.5, 0.4885], ["Ge", "1a", 0.1017, 0, 0.2848], ["Sb", "1a", 0.1848, 0, 0.6753], ["Sb", "1a", 0.6054, 0, 0.8796], ["Sb", "1a", 0.6786, 0, 0.4756], ["Sb", "1b", 0.3007, 0.5, 0.9885], ["Sb", "1b", 0.3584, 0.5, 0.3718], ["Sb", "1b", 0.8146, 0.5, 0.1902], ["Sb", "1b", 0.8818, 0.5, 0.7846]], "relaxed_in": "r²SCAN", "starting_structure": "a guess, made by putting other elements into another crystal's structure, and relaxing or resizing it with learned potentials"}, "ground_state": {"method": "r²SCAN", "program": "dft", "energy_above_hull_meV_per_atom": 51, "magnetic_order": "none"}, "notes_on_the_results": {"notes": ["The plasma frequency is 2.72 eV along b, 2.06 along a and 0.84 along c, with a root mean square of 2.03. On their own k-mesh, these sums have 0.38 states per eV and atom at the Fermi level.", "The resistivity times λ is 22.2 × 10⁻¹⁶ Ω m² along b, 37.7 along a and 154 along c, with a harmonic mean of 38.4."]}, "run_times": {"this_property": ["r²SCAN single point with band energies, 7 runs (12 atoms, 168 k-points): from 13 s (bands at 84 k-points) to 3.5 min (bands at 1,600 k-points) on 16 vCPUs, summing to 8.1 min.", "BoltzTraP2, band interpolation and Boltzmann transport, 4 runs (12 atoms, 9 bands): from 2 s (84 irreducible k-points) to 10 s (1,600 irreducible k-points) on 4 vCPUs (Intel Xeon), summing to 17 s.", "Together these used 2.2 vCPU-hours."]}}